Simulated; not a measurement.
{"property": "segregation of a dopant, solute or vacancy to a planar fault", "host": "W", "host_structure": "bcc", "fault": "coherent twin boundary on (1 1 2)", "guest": "Te on a site of W", "series": ["Guests on sites of W at the coherent twin boundary on (1 1 2) in bcc W"], "definition": "A segregation energy is that of the cell with the guest at a site, less that with it at the reference, 9.1 Å from the fault's middle. A negative one means that the fault binds the guest. The crystal is mirrored across the boundary.", "method": "r²SCAN, with plane waves and PAW, in a fixed periodic cell of 168 sites, in which the faults lie 18 Å apart and the guest 9.0 Å from its images. The learned potential PET-MAD, which knows no charge, relaxed 15 starts, with the guest or its neighbours pushed off each site. r²SCAN relaxed every atom, from each ideal site, keeping each start's symmetry, with each grain's centre held sideways, and also the joint centre of the two twin planes. The plane waves faded out smoothly about a cutoff of 330 eV, with Gaussian smearing of 0.2 eV, and energies are taken to zero width. It was relaxed on 4×4×1 k-points, and its energy is on 7×7×2. The DFT code's search for lower electronic states ran on each final structure, on the coarser mesh, and included magnetic ones. PBEsol and RPBE repeated the main sites as single points on r²SCAN's structures, at 330 and 330 eV. The structures were scaled by 0.995 for PBEsol and 1.009 for RPBE, which brings the pure host to that functional's own volume. There is no spin–orbit coupling, and no vibration or temperature. Neighbours are listed out to 3.35 Å, or to 1.22 times the nearest one's distance if that is more.", "known_errors": "These segregation energies haven't been checked against measurements. Wider or longer cells, or denser k-meshes, moved the energies of ten substitutional solutes in nonmagnetic elemental metals by 0.005 eV (5%) on average, and at most by 0.02. Larger cells weren't tried in compounds. A search with three times the starts and no symmetry changed one of 13 cases drawn at random, none of them an interstitial, by over 0.01 eV. That was Ni in TiN, by 0.06, which can leave its site in several directions. A metal's expansion is an estimate, corrected by the finer mesh's stress and a guessed stiffness, and can differ by 0.05 Å from its relaxed structure's.", "segregation_energy_on_the_site_nearest_the_fault's_middle_eV": {"r2SCAN": -0.438, "PBEsol": -0.387, "RPBE": -0.387}, "agreement": "The methods agree on the sign. They span 0.051, or 13% of their mean size.", "lowest_site_near_the_fault": {"height_ang": -1.37, "segregation_energy_eV": {"r2SCAN": -0.64, "PBEsol": -0.56, "RPBE": -0.572}}, "sites": [{"height_ang": 0.0, "segregation_energy_eV": {"r2SCAN": -0.438, "PBEsol": -0.387, "RPBE": -0.387}, "r2SCAN": {"without_the_guest": {"neighbours_ang": "2 W at 2.744, 6 W at 2.787, 4 W at 3.190, 2 W at 3.215", "bader_charge_e": 0.02}, "neighbours_ang": "3 W at 2.791, 1 W at 2.822, 4 W at 2.833, 4 W at 3.204, 2 W at 3.277", "move_off_the_site_ang": 0.03, "bader_charge_e": -0.58, "segregation_on_the_coarser_mesh_eV": -0.43}}, {"height_ang": -1.37, "segregation_energy_eV": {"r2SCAN": -0.64, "PBEsol": -0.56, "RPBE": -0.572}, "r2SCAN": {"without_the_guest": {"neighbours_ang": "1 W at 2.721, 2 W at 2.729, 3 W at 2.743, 2 W at 2.788, 1 W at 3.154, 2 W at 3.161, 2 W at 3.190", "bader_charge_e": -0.02}, "neighbours_ang": "1 W at 2.741, 3 W at 2.774, 1 W at 2.791, 1 W at 2.849, 2 W at 2.856, 3 W at 3.190, 2 W at 3.203", "move_off_the_site_ang": 0.04, "bader_charge_e": -0.57, "segregation_on_the_coarser_mesh_eV": -0.634}}, {"height_ang": -2.63, "segregation_energy_eV": {"r2SCAN": -0.04}, "r2SCAN": {"without_the_guest": {"neighbours_ang": "2 W at 2.729, 3 W at 2.743, 2 W at 2.752, 1 W at 2.785, 4 W at 3.163, 1 W at 3.172, 1 W at 3.215", "bader_charge_e": 0.0}, "neighbours_ang": "2 W at 2.771, 2 W at 2.792, 3 W at 2.814, 1 W at 2.825, 2 W at 3.177, 2 W at 3.193, 1 W at 3.201, 1 W at 3.278", "move_off_the_site_ang": 0.02, "bader_charge_e": -0.57, "segregation_on_the_coarser_mesh_eV": -0.027}}, {"height_ang": -7.81, "segregation_energy_eV": {"r2SCAN": 0.008}, "r2SCAN": {"without_the_guest": {"neighbours_ang": "7 W at 2.745, 1 W at 2.749, 6 W at 3.170", "bader_charge_e": 0.0}, "neighbours_ang": "4 W at 2.795, 3 W at 2.799, 1 W at 2.804, 5 W at 3.192, 1 W at 3.198", "move_off_the_site_ang": 0.0, "bader_charge_e": -0.56, "segregation_on_the_coarser_mesh_eV": 0.024}}, {"height_ang": -9.11, "role": "the reference", "stands_at_eV": 0.0, "r2SCAN": {"without_the_guest": {"neighbours_ang": "8 W at 2.745, 6 W at 3.169", "bader_charge_e": 0.0}, "neighbours_ang": "2 W at 2.793, 6 W at 2.799, 6 W at 3.193", "move_off_the_site_ang": 0.0, "bader_charge_e": -0.56}}], "relaxation_volume_at_the_reference_from_the_cell's_pressure_r2SCAN_ang3": 3.4, "clean_fault_r2SCAN": {"energy_mJ_per_m2": 827, "expansion_along_the_normal_ang": 0.09, "volume_for_each_site_ang3": 16.0}, "perfect_crystal_r2SCAN": {"space_group": "Im-3m (229)", "unstrained_cell_to_which_the_indices_refer": {"a_ang": 3.169, "b_ang": 3.169, "c_ang": 3.169, "alpha": 90.0, "beta": 90.0, "gamma": 90.0}, "bulk_modulus_at_fixed_shape_and_sites_GPa": 319}, "structures_r2SCAN": {"about": "The atoms are those nearest the guest, in Å from it, with z along the fault's normal.", "cell_ang": [[0.0, -8.963, 0.0], [8.233, 4.482, 0.0], [0.0, 0.0, 36.425]], "at_a_height_of_0.0_ang": ["Te 0.000 0.000 0.000", "W -0.868 0.000 -2.651", "W -0.868 0.000 2.651", "W -2.793 0.000 0.000", "W 2.822 0.000 0.000", "W 0.969 -2.266 -1.397", "W 0.969 -2.266 1.397", "W 0.969 2.266 -1.397", "W 0.969 2.266 1.397", "W -1.807 2.260 -1.377", "W -1.807 2.260 1.377", "W -1.807 -2.260 -1.377", "W -1.807 -2.260 1.377", "W 1.890 0.000 -2.677", "W 1.890 0.000 2.677", "W 0.016 4.482 0.000", "W -3.623 0.000 -2.640", "W -3.623 0.000 2.640", "W 3.701 -2.234 -1.374", "W 3.701 -2.234 1.374", "W 3.701 2.234 -1.374", "W 3.701 2.234 1.374", "W 0.053 -2.245 -3.947", "W 0.053 -2.245 3.947", "W 0.053 2.245 -3.947", "W 0.053 2.245 3.947"], "at_the_reference": ["Te 0.000 0.000 0.000", "W 2.793 0.000 0.000", "W -2.793 0.000 0.000", "W -0.932 2.285 1.320", "W 0.932 2.285 -1.320", "W -0.932 -2.285 1.320", "W 0.932 -2.285 -1.320", "W -0.932 0.000 -2.640", "W 0.932 0.000 2.640", "W -1.846 2.252 -1.307", "W 1.846 2.252 1.307", "W -1.846 -2.252 -1.307", "W 1.846 -2.252 1.307", "W -1.839 0.000 2.613", "W 1.839 0.000 -2.613", "W -3.654 -2.239 1.303", "W 3.654 2.239 -1.303", "W -3.654 2.239 1.303", "W 3.654 -2.239 -1.303", "W 0.000 -4.482 0.000", "W 3.670 0.000 2.597", "W -3.670 0.000 -2.597", "W 0.003 2.245 3.896", "W -0.003 2.245 -3.896", "W 0.003 -2.245 3.896", "W -0.003 -2.245 -3.896"]}, "run_times": ["r²SCAN relaxation of the perfect crystal, in the DFT code (1 atoms): 11 s on 8 vCPUs (AMD EPYC).", "a search of a boundary's structures on the learned potential PET-MAD (28 atoms): 39 s on 16 vCPUs (Intel Xeon).", "r²SCAN relaxation of a fault, with single points of it and of the perfect crystal, in the DFT code (28 atoms): 978 s on 16 vCPUs (AMD EPYC).", "a search of a guest's sites and forms on the learned potential PET-MAD (168 atoms): 44 s on 16 vCPUs (Intel Xeon).", "r²SCAN runs of the wide cell without a guest, in the DFT code, 2 runs (168 atoms): 176 to 742 s each on 16 vCPUs (AMD EPYC, AMD EPYC 9755).", "r²SCAN relaxation and single point of a guest at one site, in the DFT code, 5 runs (168 atoms): 2,047 to 4,525 s each on 32 vCPUs (AMD EPYC 9755, Intel Xeon).", "PBEsol search for the perfect crystal's volume, in the DFT code (1 atoms): 5 s on 8 vCPUs (AMD EPYC).", "PBEsol single points on r²SCAN's structures, in the DFT code, 3 runs (168 atoms): 1,573 to 2,355 s each on 16 vCPUs (AMD EPYC, AMD EPYC 9755, Intel Xeon).", "RPBE search for the perfect crystal's volume, in the DFT code (1 atoms): 5 s on 8 vCPUs (AMD EPYC).", "RPBE single points on r²SCAN's structures, in the DFT code, 3 runs (168 atoms): 1,313 to 1,570 s each on 16 vCPUs (AMD EPYC, Intel Xeon, Intel Xeon 6975P-C)."]}